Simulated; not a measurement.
{"material": "Fd-3m HfW₂(111) on R-3c AlF₃(0001)", "family": "metals on semiconductors and insulators", "design": {"substrate": "AlF3", "film": "HfW2", "fit": 1}, "method": "One abrupt interface between two stoichiometric slabs in vacuum, at 0 K, with the film strained to the substrate. Indices are on the axes of each space group's standard setting. Each crystal was relaxed beforehand in r²SCAN+rVV10 in VASP. The learned potential PET-MAD ranked its faces and endings, and with D3 chose the arrangement, and but for magnetic metals and some other magnets set the film's thinning and inner displacements and each slab's far face, which DFT holds as they are. r²SCAN+rVV10 in our DFT code (PAW, 480 eV, dipole correction) relaxed up to 6 Å on each side of the interface, and the same atoms of each slab alone, for up to three pairs of endings. The values are those of the pair with the highest work of separation less the cost of its two cuts, which is the potential's less what the bare slabs gain in DFT. Band edges are those of the unstrained bulk crystals in HSE06, plus any spin–orbit shift from r²SCAN in VASP, lined up by the atoms' potentials in each slab's middle, and followed to the interface along any field there.", "check_against_measurements": {"summary": "The barriers were compared with published measurements on 249 pairs, whatever face was measured and with a pair's two barriers related by its measured gap, and were 0.45 eV off for electrons and 0.53 for holes (root mean square), with the largest misses on wide gaps. Their differences between two substrates under one metal beat predicting none, though for electrons only narrowly without the gaps of over 5 eV, but those between two metals on one substrate didn't: they were 0.44 eV off against 0.38, though 70% of those measured at 0.2 eV or more had the right sign. The works were compared with those of 62 pairs, mostly from liquid drops on ceramics or glass and then raised by 28% (the median by which the solid metals' calculated surface energies exceed their liquids' measured surface tensions), and were 0.76 J/m² too high on average, most of all on nitrides, SiC and diamond, and their differences were worse than predicting none (1.04 against 0.54 J/m²). The dipole is unchecked. Where two metals' barriers were calculated to differ by 0.65 eV or more, the measured difference was typically a third of that, so a ranking of metals is the calculation's, and may not hold in real contacts. The 25 electron barriers that were calculated at 0.6 eV or less, with 1.5 eV or more for holes, were 0.5 eV too low on average. About a fifth of the library was added after this comparison: most of its magnets, ordered alloys and semimetals, every crystal of over 24 atoms, and those with Pr, Nd or a noble gas. Eleven electron barriers with those metals, seven of them Cr's, were then 0.77 eV off, or 0.43 without Cr on BN, which was 2.2 eV too low. Three more were stopped unfinished.", "properties": {"electron barrier": {"bar": "missed, with an error in a change of substrate of 0.63 eV, against a bar of 0.40 and 1.31 for predicting no change", "least_change_taken_as_resolved": "0.65 eV"}, "hole barrier": {"bar": "missed, with an error in a change of substrate of 0.80 eV, against a bar of 0.40 and 1.71 for predicting no change", "least_change_taken_as_resolved": "0.8 eV"}}, "failed": {"a barrier's change between two metals on one substrate": "an error of 0.44 eV, against a bar of 0.40 and 0.38 for predicting no change", "work of separation": "an error in a change of 1.04 J/m², against a bar of 0.45 and 0.54 for predicting no change"}}, "known_limit": "Against measurements of liquid metals on crystals with a gap, this method's works of separation did worse than predicting no change. They are those of ideal, clean faces, and can be many times the measured ones, above all on diamond, SiC and nitrides. Our DFT code often warns that a k-mesh, which is shifted off Γ, lacks the crystal's symmetry. For 107 bulk crystals with that warning, the HSE06 gaps were within 0.1 eV of VASP's. Its effect on the slabs is untested.", "warnings": ["Nothing tests how far the two crystals would react in time, or whether this interface could be grown. Other faces, endings or oxygen contents can give very different values."], "caution": "Some of these results are doubtful; see the notes after them.", "substrate": {"formula": "AlF3", "space_group": "R-3c", "lattice_lengths_A": [4.795, 4.795, 12.48], "face": "(0001)", "cells_in_the_ending": 2, "outer_planes_before_relaxing": "F, Al at 1.0 Å, F₅ at 2.1 Å", "on_the_relaxed_bare_face": "each element's outermost atom lies at a depth of 0.0 Å for F and 1.6 Å for Al", "hse06_gap_eV": 10.75, "r2scan_rvv10_gap_without_spin_orbit_coupling_eV": 9.22, "spin_orbit_coupling_included": false, "bare_ionisation_energy_eV": 13.36, "bare_electron_affinity_eV": 2.62}, "film": {"formula": "HfW2", "space_group": "Fd-3m", "lattice_lengths_A": [7.558, 7.558, 7.558], "face": "(111)", "cells_in_the_ending": 1, "outer_planes_before_relaxing": "Hf, W₃ at 1.6 Å", "on_the_relaxed_bare_face": "each element's outermost atom lies at a depth of 0.0 Å for Hf and 1.3 Å for W", "note": "The lattice lengths are the unstrained crystal's, and the bare levels the strained film's.", "bare_work_function_eV": 3.15}, "fit": "3 cells of HfW₂(111) on 4 of AlF₃(0001), with [11-2] along [1-210], in 79.7 Å² and 198 atoms; the film is strained by +3.6% and +3.6% in the plane and −2.2% along its normal", "values": {"electron_barrier_eV": 3.51, "hole_barrier_eV": 7.24, "work_of_separation_J_per_m2": 1.89, "shortest_distance_across_A": 2.05, "interface_dipole_eV": -2.97}, "standard_errors": {}, "definitions": {"electron_barrier_eV": "The substrate's conduction edge less the Fermi level.", "hole_barrier_eV": "The Fermi level less the substrate's valence edge.", "work_of_separation_J_per_m2": "The energy to part the interface into two relaxed slabs, with the film still strained.", "shortest_distance_across_A": "The shortest distance between an atom of the substrate and one of the film.", "interface_dipole_eV": "How far joining raises the film's levels against the substrate's, from where a common vacuum level puts them."}, "search": ["the learned potential PET-MAD, with D3's dispersion, relaxed 96 placings of 6 pairs of endings, and has a work of separation of 1.77 J/m² for this one", "AlF₃(0001) is made neutral by a partly filled outer plane, and ends, before relaxing and in 2 cells of its face, in F, Al at 1.0 Å, F₅ at 2.1 Å", "HfW₂ ends, before relaxing and in one cell of its face, in Hf, W₃ at 1.6 Å"], "other_endings": ["in the same DFT with AlF₃ ending in F₃, Al₂ at 1.0 Å, F₆ at 2.1 Å and HfW₂ ending in Hf, W at 0.5 Å, Hf at 1.1 Å, W₃ at 2.7 Å, which ranks 0.09 J/m² behind: electron barrier 2.95 eV, hole barrier 7.79 eV, dipole −3.06 eV and work of separation 1.63 J/m², with a bare ionisation energy of 14.50 eV for AlF₃, a bare work function of 3.65 eV for HfW₂ and Hf–F nearest across (its joined cell's furthest atom, of F, moved 2.25 Å; less sure, for a rearranged joined cell and a rearranged bare slab)", "in the same DFT with HfW₂ ending in Hf, W at 0.5 Å, Hf at 1.1 Å, W₃ at 2.7 Å, which ranks 0.44 J/m² behind: electron barrier 2.59 eV, hole barrier 8.16 eV, dipole −1.56 eV and work of separation 1.24 J/m², with a bare work function of 3.65 eV for HfW₂ and Hf–F nearest across (its joined cell's furthest atom, of F, moved 1.97 Å; less sure, for a rearranged joined cell and a rearranged bare slab)"], "bonding": "shortest distance across 2.05 Å (Hf–F, the film's atom first); contacts within 1.17 times their covalent radii and 0.7 Å of both atoms' shortest: Hf–F 6.3 per nm² at 2.05–2.26 Å, W–F 1.3 per nm² at 2.24 Å, W–Al 7.5 per nm² at 2.66–2.97 Å", "structure": {"cell_A": [[-9.59, 0.0, 0.0], [4.795, -8.305, 0.0], [0.0, 0.0, 46.08]], "symbols": "F Al F F F F F Al Al F F F F F F Al Al F F F F F F Al Al F F F F F F Al Al F F F F F F Al Al F F F F F F Al Al F F F F F F Al Al F F F F F F Al Al F F F F F Al F F Al F F F F F Al Al F F F F F F Al Al F F F F F F Al Al F F F F F F Al Al F F F F F F Al Al F F F F F F Al Al F F F F F F Al Al F F F F F F Al Al F F F F F Al F W Hf W W W Hf W Hf W W W Hf W Hf W W W Hf W Hf W W W Hf W Hf W W W Hf W Hf W W W Hf W Hf W W W Hf W Hf W W W Hf W Hf W W W Hf", "substrate_atoms": 144, "positions_from_the_learned_potential_A": [[0.03, -2.58, 6.54], [0.05, -2.71, 8.17], [-1.46, -2.51, 8.94], [0.7, -4.1, 8.93], [-1.36, -5.57, 8.89], [-4.0, -6.35, 8.82], [-8.69, -1.43, 8.97], [-2.48, -1.36, 9.97], [-4.81, -5.61, 10.07], [-0.91, -4.34, 11.08], [-2.91, -2.74, 11.04], [-0.96, -1.13, 11.01], [-5.73, -4.38, 11.0], [-5.35, -6.94, 11.08], [-3.37, -5.19, 11.0], [-2.39, -4.12, 12.07], [-0.01, -0.03, 12.08], [0.96, -3.91, 13.14], [0.52, -1.41, 13.1], [-1.45, -3.01, 13.14], [-3.84, -3.88, 13.12], [-1.93, -5.53, 13.11], [-3.84, -7.21, 13.11], [0.0, -2.77, 14.17], [-4.8, -2.77, 14.17], [-0.96, -1.66, 15.21], [-0.48, -4.15, 15.21], [1.44, -2.5, 15.21], [-3.35, -5.81, 15.21], [-5.28, -4.15, 15.21], [-3.35, -2.5, 15.21], [-2.4, -1.38, 16.25], [-4.8, -5.54, 16.25], [-6.24, -5.26, 17.29], [-4.31, -6.92, 17.29], [0.96, -4.43, 17.29], [-1.44, -5.26, 17.29], [-1.91, -2.77, 17.29], [-3.84, -4.43, 17.29], [0.0, -0.0, 18.33], [-2.4, -4.15, 18.33], [1.44, -3.04, 19.37], [-0.48, -1.38, 19.37], [-5.75, -3.88, 19.37], [-3.35, -3.04, 19.37], [-2.88, -5.54, 19.37], [-0.96, -3.88, 19.37], [-0.0, -2.77, 20.41], [-4.8, -2.77, 20.41], [-3.84, -6.67, 21.47], [-4.27, -4.15, 21.44], [0.95, -1.66, 21.49], [-1.48, -2.52, 21.44], [0.44, -4.15, 21.52], [-1.44, -5.82, 21.52], [-4.8, -5.52, 22.45], [-2.41, -1.37, 22.43], [-5.7, -4.4, 23.53], [-5.32, -6.92, 23.49], [-3.36, -5.25, 23.53], [-0.94, -4.49, 23.74], [-2.98, -2.76, 23.5], [-0.93, -1.16, 23.45], [-7.09, -4.11, 24.62], [-2.45, -4.07, 24.54], [-3.0, -4.81, 25.95], [-4.07, -7.19, 25.64], [0.99, -4.04, 25.68], [0.32, -1.33, 25.62], [-1.65, -2.78, 25.58], [-1.12, -1.48, 26.79], [-3.91, -1.41, 25.55], [2.42, -6.73, 6.54], [2.45, -6.87, 8.17], [0.94, -6.66, 8.94], [3.1, -8.26, 8.93], [-3.75, -1.42, 8.89], [-6.4, -2.19, 8.82], [-6.29, -5.58, 8.97], [-0.08, -5.52, 9.97], [-7.21, -1.46, 10.07], [-3.3, -0.19, 11.08], [-0.51, -6.89, 11.04], [1.44, -5.28, 11.01], [-8.12, -0.23, 11.0], [-7.75, -2.79, 11.08], [-5.76, -1.04, 11.0], [0.01, -8.27, 12.07], [2.39, -4.19, 12.08], [3.35, -8.07, 13.14], [2.91, -5.56, 13.1], [0.95, -7.16, 13.14], [-1.44, -8.03, 13.12], [-4.33, -1.38, 13.11], [-6.24, -3.06, 13.11], [2.4, -6.92, 14.17], [-2.4, -6.92, 14.17], [1.44, -5.81, 15.21], [-2.88, -0.0, 15.21], [3.84, -6.65, 15.21], [-5.75, -1.66, 15.21], [-7.68, -0.0, 15.21], [-0.96, -6.65, 15.21], [-0.0, -5.54, 16.25], [-7.19, -1.38, 16.25], [-8.63, -1.11, 17.29], [-6.71, -2.77, 17.29], [-1.44, -0.27, 17.29], [-3.84, -1.11, 17.29], [0.48, -6.92, 17.29], [-6.24, -0.27, 17.29], [2.4, -4.15, 18.33], [-4.8, -0.0, 18.33], [3.84, -7.19, 19.37], [1.91, -5.54, 19.37], [-3.35, -8.03, 19.37], [-0.96, -7.19, 19.37], [-5.28, -1.38, 19.37], [1.44, -8.03, 19.37], [2.4, -6.92, 20.41], [-2.4, -6.92, 20.41], [-6.24, -2.53, 21.47], [-6.69, -0.02, 21.46], [-6.25, -5.78, 21.45], [0.97, -6.67, 21.5], [2.92, -8.3, 21.43], [-3.86, -1.62, 21.44], [-7.17, -1.41, 22.5], [0.02, -5.56, 22.55], [-8.08, -0.24, 23.56], [-7.69, -2.75, 23.58], [-5.72, -1.15, 23.56], [-3.33, -0.22, 23.47], [-0.53, -6.95, 23.63], [1.48, -5.25, 23.57], [-9.58, -0.01, 24.44], [-4.75, -0.06, 24.58], [-5.84, -0.16, 25.99], [-6.22, -3.08, 25.69], [3.21, -8.24, 25.52], [3.0, -5.65, 25.55], [0.97, -7.13, 25.57], [2.33, -6.87, 26.69], [-0.67, -5.77, 27.33], [-2.76, -4.08, 39.54], [-1.16, -1.31, 39.01], [1.23, -5.46, 37.62], [-1.15, -4.08, 37.62], [1.23, -2.7, 37.62], [-1.16, -1.31, 35.98], [0.43, -4.08, 35.46], [-2.76, -4.08, 34.94], [-0.37, -2.7, 33.33], [-2.76, -1.31, 33.33], [-0.37, -5.46, 33.33], [-2.76, -4.08, 31.74], [-1.17, -1.31, 31.19], [0.44, -4.08, 30.7], [2.8, -8.23, 28.96], [0.46, -1.3, 29.07], [-1.97, -2.71, 29.08], [0.57, -4.04, 27.69], [2.03, -6.84, 39.54], [-5.95, -4.08, 39.01], [-3.56, -8.23, 37.62], [3.64, -6.85, 37.62], [-3.57, -5.47, 37.62], [-5.96, -4.08, 35.98], [-4.36, -6.85, 35.46], [2.03, -6.85, 34.94], [-5.16, -5.47, 33.33], [2.03, -4.08, 33.33], [4.43, -8.23, 33.33], [2.02, -6.86, 31.71], [-5.95, -4.08, 31.22], [-4.33, -6.83, 30.7], [-6.77, -2.69, 29.13], [-4.33, -4.08, 29.11], [2.83, -5.49, 29.03], [-4.22, -6.78, 27.67], [-7.56, -1.31, 39.54], [-1.16, -6.84, 39.01], [-3.56, -2.69, 37.62], [-5.95, -1.31, 37.62], [1.23, -8.24, 37.62], [-1.16, -6.85, 35.98], [-4.36, -1.31, 35.46], [-7.56, -1.31, 34.94], [-0.37, -8.23, 33.33], [-2.76, -6.85, 33.33], [-5.16, -2.7, 33.33], [-7.55, -1.3, 31.74], [-1.15, -6.83, 31.17], [-4.39, -1.31, 30.66], [-1.99, -5.4, 29.06], [0.48, -6.9, 29.0], [-2.06, -8.26, 29.16], [-4.6, -1.29, 27.53]], "relaxed_positions_A": [[0.03, -2.58, 6.54], [0.05, -2.71, 8.17], [-1.46, -2.51, 8.94], [0.7, -4.1, 8.93], [-1.36, -5.57, 8.89], [-4.0, -6.35, 8.82], [-8.69, -1.43, 8.97], [-2.48, -1.36, 9.97], [-4.81, -5.61, 10.07], [-0.91, -4.34, 11.08], [-2.91, -2.74, 11.04], [-0.96, -1.13, 11.01], [-5.73, -4.38, 11.0], [-5.35, -6.94, 11.08], [-3.37, -5.19, 11.0], [-2.39, -4.12, 12.07], [-0.01, -0.03, 12.08], [0.96, -3.91, 13.14], [0.52, -1.41, 13.1], [-1.45, -3.01, 13.14], [-3.84, -3.88, 13.12], [-1.93, -5.53, 13.11], [-3.84, -7.21, 13.11], [0.0, -2.77, 14.17], [-4.8, -2.77, 14.17], [-0.96, -1.66, 15.21], [-0.48, -4.15, 15.21], [1.44, -2.5, 15.21], [-3.35, -5.81, 15.21], [-5.28, -4.15, 15.21], [-3.35, -2.5, 15.21], [-2.4, -1.38, 16.25], [-4.8, -5.54, 16.25], [-6.24, -5.26, 17.29], [-4.31, -6.92, 17.29], [0.96, -4.43, 17.29], [-1.44, -5.26, 17.29], [-1.91, -2.77, 17.29], [-3.84, -4.43, 17.29], [0.0, 0.0, 18.33], [-2.4, -4.15, 18.33], [1.44, -3.04, 19.37], [-0.48, -1.38, 19.37], [-5.75, -3.88, 19.37], [-3.35, -3.04, 19.37], [-2.88, -5.54, 19.37], [-0.96, -3.88, 19.37], [0.0, -2.77, 20.41], [-4.8, -2.77, 20.41], [-3.84, -6.66, 21.43], [-4.28, -4.15, 21.43], [0.96, -1.67, 21.46], [-1.48, -2.51, 21.4], [0.41, -4.14, 21.52], [-1.44, -5.82, 21.51], [-4.79, -5.53, 22.46], [-2.42, -1.37, 22.43], [-5.7, -4.42, 23.5], [-5.31, -6.95, 23.45], [-3.33, -5.26, 23.47], [-0.99, -4.52, 23.77], [-2.98, -2.75, 23.48], [-0.93, -1.16, 23.41], [-7.06, -4.1, 24.64], [-2.51, -4.06, 24.57], [-3.44, -4.63, 25.86], [-4.02, -7.19, 25.59], [1.04, -3.99, 25.67], [0.32, -1.34, 25.62], [-1.68, -2.81, 25.62], [-1.18, -1.41, 26.73], [-3.91, -1.39, 25.55], [2.42, -6.73, 6.54], [2.45, -6.87, 8.17], [0.94, -6.66, 8.94], [3.1, -8.26, 8.93], [-3.75, -1.42, 8.89], [-6.4, -2.19, 8.82], [-6.29, -5.58, 8.97], [-0.08, -5.52, 9.97], [-7.21, -1.46, 10.07], [-3.3, -0.19, 11.08], [-0.51, -6.89, 11.04], [1.44, -5.28, 11.01], [-8.12, -0.23, 11.0], [-7.75, -2.79, 11.08], [-5.76, -1.04, 11.0], [0.01, -8.27, 12.07], [2.39, -4.19, 12.08], [3.35, -8.07, 13.14], [2.91, -5.56, 13.1], [0.95, -7.16, 13.14], [-1.44, -8.03, 13.12], [-4.33, -1.38, 13.11], [-6.24, -3.06, 13.11], [2.4, -6.92, 14.17], [-2.4, -6.92, 14.17], [1.44, -5.81, 15.21], [-2.88, 0.0, 15.21], [3.84, -6.65, 15.21], [-5.75, -1.66, 15.21], [-7.68, 0.0, 15.21], [-0.96, -6.65, 15.21], [0.0, -5.54, 16.25], [-7.19, -1.38, 16.25], [-8.63, -1.11, 17.29], [-6.71, -2.77, 17.29], [-1.44, -0.27, 17.29], [-3.84, -1.11, 17.29], [0.48, -6.92, 17.29], [-6.24, -0.27, 17.29], [2.4, -4.15, 18.33], [-4.8, 0.0, 18.33], [3.84, -7.19, 19.37], [1.91, -5.54, 19.37], [-3.35, -8.03, 19.37], [-0.96, -7.19, 19.37], [-5.28, -1.38, 19.37], [1.44, -8.03, 19.37], [2.4, -6.92, 20.41], [-2.4, -6.92, 20.41], [-6.24, -2.53, 21.44], [-6.7, -0.02, 21.44], [-6.23, -5.78, 21.42], [0.97, -6.64, 21.49], [2.91, -8.31, 21.41], [-3.86, -1.62, 21.42], [-7.16, -1.41, 22.49], [0.0, -5.55, 22.58], [-8.08, -0.26, 23.54], [-7.66, -2.75, 23.56], [-5.7, -1.15, 23.52], [-3.33, -0.23, 23.45], [-0.52, -6.96, 23.6], [1.46, -5.22, 23.56], [-9.58, -0.02, 24.44], [-4.74, -0.07, 24.58], [-5.89, -0.17, 25.94], [-6.16, -3.06, 25.67], [3.24, -8.27, 25.48], [2.99, -5.65, 25.54], [0.96, -7.13, 25.56], [2.25, -6.8, 26.73], [-1.08, -5.21, 27.02], [-2.79, -4.07, 39.5], [-1.19, -1.31, 38.97], [1.2, -5.46, 37.59], [-1.18, -4.08, 37.59], [1.2, -2.7, 37.58], [-1.19, -1.31, 35.95], [0.4, -4.08, 35.42], [-2.79, -4.08, 34.9], [-0.4, -2.7, 33.29], [-2.79, -1.31, 33.29], [-0.4, -5.46, 33.29], [-2.79, -4.07, 31.71], [-1.19, -1.32, 31.16], [0.4, -4.07, 30.67], [2.78, -8.24, 28.91], [0.4, -1.32, 29.01], [-2.02, -2.65, 29.07], [0.53, -4.1, 27.65], [2.0, -6.84, 39.5], [-5.98, -4.07, 38.97], [-3.59, -8.22, 37.59], [3.61, -6.84, 37.59], [-3.6, -5.47, 37.58], [-5.99, -4.08, 35.95], [-4.39, -6.85, 35.42], [2.0, -6.85, 34.9], [-5.19, -5.46, 33.29], [2.0, -4.08, 33.29], [4.4, -8.23, 33.29], [2.01, -6.86, 31.68], [-5.98, -4.07, 31.15], [-4.38, -6.84, 30.66], [-6.84, -2.67, 29.14], [-4.34, -4.1, 29.08], [2.8, -5.52, 29.04], [-4.26, -6.74, 27.6], [-7.59, -1.31, 39.5], [-1.19, -6.84, 38.97], [-3.59, -2.69, 37.59], [-5.98, -1.31, 37.59], [1.2, -8.24, 37.58], [-1.19, -6.85, 35.95], [-4.39, -1.31, 35.42], [-7.59, -1.31, 34.9], [-0.4, -8.23, 33.29], [-2.79, -6.85, 33.29], [-5.19, -2.69, 33.29], [-7.59, -1.3, 31.72], [-1.19, -6.84, 31.14], [-4.39, -1.32, 30.65], [-2.05, -5.41, 29.02], [0.47, -6.93, 29.1], [-2.09, -8.25, 29.13], [-4.7, -1.26, 27.52]], "largest_force_eV_per_A": 0.107}, "notes_on_the_results": {"warnings": ["AlF₃'s bare levels, and so the dipole, are those of its partly filled plane, and may be far from a real surface's. So may the line-up, where the crystals hardly bond.", "The joined cell has rearranged, moving an atom of F in AlF₃ by 3.6 Å, and another search could end elsewhere.", "The crystals have begun to react or mix, and the values include that. These atoms have lost at least half of their shortest bonds to their own crystal, and are bonded to the other: 2 F of AlF₃ (from Al to Hf).", "Alone, the slab of AlF₃ has rearranged, moving an atom of F by 1.5 Å. Its bare levels are that slab's, and the work is measured against it."]}, "run_times": ["structure search with the learned potential PET-MAD and D3 (198 atoms): 1,108 s on 16 vCPUs (AMD EPYC).", "r²SCAN+rVV10 potentials and edges of a bulk crystal in our DFT code (8 atoms): 9 s on 16 vCPUs (AMD EPYC).", "HSE06 band edges of a bulk crystal in our DFT code (8 atoms): 10 s on 16 vCPUs (Intel Xeon).", "r²SCAN+rVV10 relaxation of a slab in our DFT code, 7 runs (54 to 198 atoms): 82 to 1,415 s each on 16 vCPUs (AMD EPYC).", "r²SCAN+rVV10 single point of a slab in our DFT code, 3 runs (198 atoms): 255 to 318 s each on 60 vCPUs (Intel Xeon).", "r²SCAN+rVV10 single point of a slab in our DFT code, 4 runs (54 to 144 atoms): 53 to 126 s each on 16 vCPUs (AMD EPYC, Intel Xeon)."]}